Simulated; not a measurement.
{"material": "amorphous Ge₂₃S₆₇.₈Te₉.₂", "family": "chalcogenide glasses", "design": {"Ge": 23, "As": 0, "Sb": 0, "Si": 0, "Ga": 0, "chalcogens": {"S": 88, "Te": 12}}, "nominal_atomic_percent": {"Ge": 23, "S": 67.76, "Te": 9.24}, "method": "One small cell of this glass, which a learned potential quenched from the melt. r²SCAN-D3 in the DFT code relaxed the atoms without spin, in a cell whose volume the potential had set, and HSE06 was run on the result. A gap lies between a cell's highest filled and lowest empty levels at Γ. The gap without tail states leaves about four orbitals per hundred atoms out of each band. The formation energy is from the elements' crystals, with no correction. The quench is many orders of magnitude faster than any real melt's, and the glass has no hydrogen or pores, so a deposited film may be denser or lighter. This composition may crystallise or unmix when it is really melted. In tests r²SCAN-D3 lowered the potential's resting cells by 20 to 75 meV/atom, so the potential's structures are approximate.", "check_against_measurements": "None of these values has been checked against measurements.", "atoms_in_the_cell": {"Ge": 18, "S": 53, "Te": 7}, "shows_crystalline_order": false, "formation_energy_ev_per_atom": -0.175, "r2scan_gap_ev": 1.294, "r2scan_gap_without_tail_states_ev": 2.117, "hse06_gap_ev": 1.894, "hse06_gap_without_tail_states_ev": 2.764, "relaxation": {"converged": true, "steps": 16, "energy_change_ev": -1.902, "largest_force_left_ev_per_angstrom": 0.051}, "structure_from_the_learned_potential": {"cubic_cell_side_angstrom": 13.367, "positions_angstrom": {"Ge": [[13.165, 1.925, 9.995], [10.381, 5.041, 0.917], [10.997, 11.839, 13.139], [10.358, 10.422, 2.991], [12.744, 3.752, 3.005], [4.904, 2.948, 0.301], [2.648, 10.781, 6.717], [0.169, 5.386, 9.473], [0.143, 10.67, 2.027], [4.637, 4.042, 10.543], [3.088, 4.314, 8.008], [10.28, 1.863, 12.18], [2.042, 1.856, 2.167], [1.108, 12.878, 8.037], [8.654, 10.114, 11.013], [6.699, 1.465, 11.224], [6.93, 5.802, 0.645], [12.434, 7.293, 2.713]], "S": [[0.76, 3.464, 1.269], [0.552, 3.789, 10.983], [3.735, 10.483, 4.796], [0.88, 8.653, 8.724], [1.038, 7.317, 10.276], [10.612, 3.455, 2.452], [12.838, 10.556, 13.276], [7.968, 1.019, 8.232], [3.326, 12.599, 7.868], [9.364, 10.903, 1.028], [7.111, 9.979, 3.691], [3.497, 2.532, 9.318], [11.533, 0.639, 0.241], [2.989, 10.028, 12.031], [3.795, 4.541, 12.563], [0.889, 0.326, 11.155], [8.747, 10.98, 4.481], [2.095, 11.802, 2.246], [6.836, 3.603, 10.601], [1.008, 4.945, 7.46], [4.837, 1.088, 12.422], [6.539, 0.126, 9.423], [0.546, 11.476, 6.394], [8.355, 0.762, 12.553], [3.28, 8.289, 13.044], [4.683, 5.837, 5.534], [1.841, 13.353, 0.912], [12.09, 11.754, 3.362], [4.272, 5.794, 9.205], [9.31, 7.446, 7.517], [1.544, 1.515, 4.337], [10.94, 1.622, 10.036], [7.906, 10.057, 8.867], [9.619, 9.456, 7.886], [10.644, 8.294, 3.633], [6.846, 6.825, 12.011], [3.982, 3.97, 5.965], [0.829, 8.669, 2.745], [10.422, 11.483, 10.979], [11.305, 5.604, 9.257], [0.412, 12.041, 9.999], [11.223, 6.685, 7.486], [10.108, 4.132, 12.247], [2.793, 8.857, 7.931], [12.141, 6.435, 0.666], [5.285, 6.525, 2.006], [4.151, 2.549, 2.367], [6.938, 2.196, 6.938], [12.911, 1.994, 4.39], [7.004, 3.573, 0.764], [8.777, 6.381, 1.75], [0.348, 1.594, 7.83], [13.049, 5.657, 4.139]], "Te": [[6.647, 11.018, 12.386], [6.994, 5.522, 4.83], [7.934, 4.423, 7.172], [4.869, 10.158, 10.469], [5.74, 9.489, 5.656], [4.957, 8.823, 1.343], [9.122, 7.628, 11.674]]}}, "structure_relaxed_by_dft": {"cubic_cell_side_angstrom": 13.367, "positions_angstrom": {"Ge": [[13.104, 2.129, 10.156], [10.364, 5.076, 1.02], [10.995, 11.599, 0.029], [10.344, 10.151, 3.226], [12.704, 3.663, 3.031], [4.91, 2.943, 0.201], [2.775, 10.953, 7.125], [0.023, 5.543, 9.253], [0.236, 10.535, 2.235], [4.707, 4.141, 10.459], [3.194, 4.509, 7.976], [10.317, 1.703, 12.4], [1.952, 1.711, 2.08], [1.088, 12.965, 8.453], [8.695, 9.975, 10.952], [6.832, 1.526, 11.095], [6.856, 5.903, 0.555], [12.536, 7.176, 2.801]], "S": [[0.569, 3.238, 1.204], [0.395, 4.119, 10.92], [4.043, 10.964, 5.315], [0.613, 8.698, 8.418], [0.515, 7.587, 10.122], [10.504, 3.655, 2.72], [12.916, 10.446, 0.134], [8.217, 1.321, 7.95], [3.294, 12.639, 8.526], [9.424, 10.506, 1.2], [7.099, 10.041, 3.791], [3.519, 2.698, 9.247], [11.442, 0.423, 0.511], [3.102, 9.901, 11.618], [3.833, 4.545, 12.468], [0.997, 0.73, 11.353], [8.811, 10.847, 4.72], [2.177, 11.695, 2.374], [6.916, 3.689, 10.546], [1.156, 5.18, 7.382], [4.94, 1.124, 12.236], [6.956, 0.276, 9.228], [0.662, 11.624, 6.725], [8.294, 0.862, 12.662], [2.921, 8.368, 12.933], [4.307, 5.793, 5.082], [1.844, 13.117, 0.928], [12.081, 11.498, 3.555], [4.279, 5.98, 9.265], [9.505, 7.597, 7.241], [1.569, 1.58, 4.282], [10.932, 1.581, 10.252], [8.683, 10.364, 8.69], [10.353, 9.365, 8.123], [10.741, 8.023, 3.835], [6.664, 6.913, 11.926], [3.923, 3.991, 5.914], [0.945, 8.513, 2.858], [10.48, 11.325, 11.26], [11.244, 5.195, 8.706], [0.29, 12.376, 10.475], [11.045, 6.37, 6.96], [10.349, 3.984, 12.44], [2.632, 8.783, 7.798], [12.174, 6.383, 0.745], [5.109, 6.518, 1.833], [4.047, 2.502, 2.196], [7.16, 2.38, 6.593], [12.901, 1.853, 4.326], [6.923, 3.678, 0.825], [8.738, 6.523, 1.545], [0.263, 1.638, 8.033], [13.319, 5.531, 4.1]], "Te": [[6.575, 11.085, 11.858], [6.826, 5.789, 4.865], [7.338, 4.77, 7.289], [4.984, 9.634, 10.116], [5.612, 8.984, 5.325], [4.467, 8.774, 1.445], [8.891, 7.336, 11.137]]}}, "run_times": ["a learned potential's quench at 0.5 K/ps in LAMMPS, 4 melts to a run, 4 runs (400 atoms): 7,687 to 7,857 s each on 4 vCPUs (AMD EPYC).", "a learned potential's quench of 6 small cells in LAMMPS (78 atoms): 297 s on 4 vCPUs (AMD EPYC).", "r²SCAN-D3 relaxation, 6 runs (78 to 80 atoms): 158 to 289 s each on 16 vCPUs (AMD EPYC, Intel Xeon).", "r²SCAN-D3 single point, 6 runs (78 to 80 atoms): 12 to 16 s each on 16 vCPUs (AMD EPYC).", "HSE06 single point, 6 runs (78 to 80 atoms): 19 to 30 s each on 16 vCPUs (AMD EPYC, Intel Xeon)."]}